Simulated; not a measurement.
{"material": "amorphous Si₈₄Ta₁₆ oxynitride with 40% N", "family": "silicate, aluminate and oxynitride glasses", "design": {"Al": 0, "Mg": 0, "Sr": 0, "La": 0, "Y": 0, "Sc": 0, "Ta": 16, "Ti": 0, "nitrogen": 40}, "nominal_atomic_percent": {"Si": 30.73, "Ta": 5.85, "O": 38.05, "N": 25.37}, "method": "One small cell of this glass, which a learned potential quenched from the melt. r²SCAN in the DFT code relaxed the atoms without spin, in a cell whose volume the potential had set, and HSE06 was run on the result. A gap lies between a cell's highest filled and lowest empty levels at Γ, so tail and defect states count. The formation energy is from the elements' crystals and O₂ and N₂ molecules, with no correction. The quench is many orders of magnitude faster than any real melt's, and the glass has no hydrogen or pores, so a deposited film may be denser or lighter. This composition may crystallise, unmix or lose nitrogen when it is really melted.", "check_against_measurements": "None of these values has been checked against measurements.", "atoms_in_the_cell": {"N": 21, "O": 31, "Si": 25, "Ta": 5}, "shows_crystalline_order": false, "formation_energy_ev_per_atom": -2.008, "r2scan_gap_ev": 1.64, "hse06_gap_ev": 2.534, "relaxation": {"converged": true, "steps": 11, "energy_change_ev": -0.293, "largest_force_left_ev_per_angstrom": 0.034}, "structure_from_the_learned_potential": {"cubic_cell_side_angstrom": 10.269, "positions_angstrom": {"N": [[9.341, 6.757, 6.248], [4.886, 9.117, 4.256], [4.172, 6.432, 4.033], [2.353, 0.852, 0.878], [5.116, 0.115, 1.577], [2.46, 3.735, 1.32], [2.226, 8.522, 3.488], [9.641, 0.221, 4.855], [8.251, 2.124, 0.183], [3.132, 2.815, 6.212], [0.819, 4.477, 6.184], [7.266, 10.222, 2.893], [0.305, 2.063, 1.57], [7.849, 3.09, 2.525], [2.189, 1.708, 3.545], [1.067, 7.359, 8.232], [5.277, 4.977, 6.34], [6.104, 4.297, 3.811], [8.709, 5.086, 4.66], [0.484, 9.302, 6.933], [8.768, 1.182, 7.636]], "O": [[1.849, 3.379, 8.494], [8.008, 2.59, 5.251], [1.523, 5.863, 2.67], [8.017, 6.587, 2.806], [6.435, 2.413, 7.306], [0.801, 1.761, 6.645], [2.869, 7.877, 5.946], [0.317, 9.894, 2.258], [8.565, 8.383, 8.321], [10.123, 7.532, 3.683], [7.565, 7.456, 0.237], [6.381, 5.32, 1.221], [3.325, 8.643, 0.485], [4.798, 1.467, 4.824], [7.491, 10.125, 9.915], [4.522, 3.629, 8.974], [4.393, 0.375, 9.376], [2.489, 0.21, 5.422], [8.608, 4.064, 7.266], [3.549, 6.098, 9.569], [10.122, 0.175, 9.833], [5.822, 7.826, 2.061], [4.831, 10.108, 6.853], [6.996, 0.164, 5.512], [0.967, 7.756, 1.099], [5.855, 8.491, 8.697], [7.928, 8.258, 4.652], [5.564, 2.765, 1.433], [1.303, 5.53, 10.245], [9.824, 4.48, 1.414], [3.143, 8.737, 8.253]], "Si": [[1.546, 3.201, 6.851], [1.95, 8.415, 7.137], [0.654, 0.505, 0.936], [9.548, 5.04, 6.208], [1.124, 4.88, 1.481], [2.008, 2.208, 1.929], [9.18, 2.979, 1.38], [4.626, 9.483, 8.294], [8.778, 6.856, 4.362], [5.122, 5.353, 4.726], [8.718, 0.903, 9.342], [5.408, 0.031, 5.374], [3.571, 7.917, 4.438], [8.071, 9.852, 4.419], [8.008, 2.588, 6.898], [9.828, 7.853, 7.419], [6.327, 4.004, 2.143], [7.768, 3.795, 4.177], [10.028, 0.536, 6.559], [7.352, 8.54, 9.353], [6.992, 6.803, 1.62], [3.76, 10.209, 0.574], [3.167, 1.646, 4.964], [5.72, 9.282, 2.751], [1.127, 7.455, 2.72]], "Ta": [[4.833, 3.379, 7.12], [2.924, 4.301, 9.724], [1.182, 10.191, 3.972], [6.782, 1.241, 1.427], [2.132, 7.385, 9.875]]}}, "structure_relaxed_by_dft": {"cubic_cell_side_angstrom": 10.269, "positions_angstrom": {"N": [[9.335, 6.811, 6.22], [4.887, 9.12, 4.282], [4.209, 6.422, 4.053], [2.336, 0.83, 0.86], [5.09, 0.09, 1.602], [2.393, 3.72, 1.299], [2.286, 8.474, 3.445], [9.615, 0.235, 4.875], [8.221, 2.083, 0.215], [3.1, 2.824, 6.187], [0.861, 4.599, 6.162], [7.247, 0.009, 2.925], [0.286, 2.03, 1.574], [7.874, 3.091, 2.544], [2.214, 1.643, 3.52], [1.035, 7.376, 8.22], [5.302, 4.898, 6.346], [6.139, 4.311, 3.826], [8.732, 5.117, 4.643], [0.489, 9.329, 6.916], [8.79, 1.212, 7.656]], "O": [[1.828, 3.483, 8.468], [8.007, 2.611, 5.271], [1.431, 5.834, 2.68], [8.167, 6.616, 2.723], [6.47, 2.4, 7.353], [0.767, 1.845, 6.631], [2.869, 7.883, 5.946], [0.333, 9.892, 2.285], [8.546, 8.414, 8.297], [10.198, 7.629, 3.758], [7.57, 7.429, 0.208], [6.397, 5.327, 1.253], [3.346, 8.604, 0.47], [4.791, 1.489, 4.916], [7.452, 10.108, 9.905], [4.494, 3.594, 8.926], [4.4, 0.361, 9.396], [2.465, 0.202, 5.413], [8.648, 4.094, 7.252], [3.524, 6.086, 9.449], [10.082, 0.146, 9.855], [5.907, 7.836, 2.11], [4.813, 10.091, 6.885], [6.985, 0.138, 5.55], [0.97, 7.759, 1.086], [5.833, 8.454, 8.696], [7.89, 8.26, 4.572], [5.561, 2.761, 1.481], [1.339, 5.555, 10.261], [9.803, 4.445, 1.342], [3.116, 8.738, 8.277]], "Si": [[1.533, 3.289, 6.799], [1.948, 8.425, 7.137], [0.634, 0.486, 0.94], [9.573, 5.097, 6.191], [1.086, 4.874, 1.455], [1.988, 2.185, 1.926], [9.168, 2.946, 1.385], [4.611, 9.452, 8.318], [8.812, 6.879, 4.343], [5.132, 5.331, 4.749], [8.692, 0.888, 9.344], [5.39, 0.029, 5.402], [3.587, 7.899, 4.447], [8.067, 9.863, 4.451], [8.018, 2.638, 6.917], [9.815, 7.879, 7.403], [6.367, 3.999, 2.165], [7.797, 3.808, 4.192], [10.041, 0.588, 6.557], [7.326, 8.517, 9.336], [7.051, 6.802, 1.626], [3.742, 10.172, 0.581], [3.133, 1.648, 4.964], [5.731, 9.281, 2.784], [1.138, 7.439, 2.707]], "Ta": [[4.833, 3.305, 7.076], [2.932, 4.289, 9.705], [1.175, 10.074, 4.005], [6.75, 1.211, 1.438], [2.117, 7.37, 9.845]]}}, "run_times": ["a learned potential's quench at 7 K/ps in LAMMPS, 4 melts to a run, 4 runs (399 to 402 atoms): 4,352 to 4,976 s each on 4 vCPUs (AMD EPYC).", "a learned potential's quench of 6 small cells in LAMMPS (82 atoms): 302 s on 4 vCPUs (AMD EPYC).", "r²SCAN relaxation, 6 runs (79 to 82 atoms): 30 to 70 s each on 16 vCPUs (AMD EPYC).", "r²SCAN single point, 6 runs (79 to 82 atoms): 8 to 11 s each on 16 vCPUs (AMD EPYC).", "HSE06 single point, 6 runs (79 to 82 atoms): 18 to 29 s each on 16 vCPUs (AMD EPYC)."]}